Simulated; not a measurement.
{"material": "I4/mmm WSi₂(001) on Fd-3m Lu₂Ti₂O₇(100)", "family": "metals on semiconductors and insulators", "design": {"substrate": "Lu2Ti2O7", "film": "WSi2", "fit": 1}, "method": "One abrupt interface between two stoichiometric slabs in vacuum, at 0 K, with the film strained to the substrate. Indices are on the axes of each space group's standard setting. Each crystal was relaxed beforehand in r²SCAN+rVV10 in VASP. The learned potential PET-MAD ranked its faces and endings, and with D3 chose the arrangement, and but for magnetic metals and some other magnets set the film's thinning and inner displacements and each slab's far face, which DFT holds as they are. r²SCAN+rVV10 in our DFT code (PAW, 480 eV, dipole correction) relaxed up to 6 Å on each side of the interface, and the same atoms of each slab alone, for up to three pairs of endings. The values are those of the pair with the highest work of separation less the cost of its two cuts, which is the potential's less what the bare slabs gain in DFT. Band edges are those of the unstrained bulk crystals in HSE06, plus any spin–orbit shift from r²SCAN in VASP, lined up by the atoms' potentials in each slab's middle, and followed to the interface along any field there.", "check_against_measurements": {"summary": "The barriers were compared with published measurements on 249 pairs, whatever face was measured and with a pair's two barriers related by its measured gap, and were 0.45 eV off for electrons and 0.53 for holes (root mean square), with the largest misses on wide gaps. Their differences between two substrates under one metal beat predicting none, though for electrons only narrowly without the gaps of over 5 eV, but those between two metals on one substrate didn't: they were 0.44 eV off against 0.38, though 70% of those measured at 0.2 eV or more had the right sign. The works were compared with those of 62 pairs, mostly from liquid drops on ceramics or glass and then raised by 28% (the median by which the solid metals' calculated surface energies exceed their liquids' measured surface tensions), and were 0.76 J/m² too high on average, most of all on nitrides, SiC and diamond, and their differences were worse than predicting none (1.04 against 0.54 J/m²). The dipole is unchecked. Where two metals' barriers were calculated to differ by 0.65 eV or more, the measured difference was typically a third of that, so a ranking of metals is the calculation's, and may not hold in real contacts. The 25 electron barriers that were calculated at 0.6 eV or less, with 1.5 eV or more for holes, were 0.5 eV too low on average. About a fifth of the library was added after this comparison: most of its magnets, ordered alloys and semimetals, every crystal of over 24 atoms, and those with Pr, Nd or a noble gas. Eleven electron barriers with those metals, seven of them Cr's, were then 0.77 eV off, or 0.43 without Cr on BN, which was 2.2 eV too low. Three more were stopped unfinished.", "properties": {"electron barrier": {"bar": "missed, with an error in a change of substrate of 0.63 eV, against a bar of 0.40 and 1.31 for predicting no change", "least_change_taken_as_resolved": "0.65 eV"}, "hole barrier": {"bar": "missed, with an error in a change of substrate of 0.80 eV, against a bar of 0.40 and 1.71 for predicting no change", "least_change_taken_as_resolved": "0.8 eV"}}, "failed": {"a barrier's change between two metals on one substrate": "an error of 0.44 eV, against a bar of 0.40 and 0.38 for predicting no change", "work of separation": "an error in a change of 1.04 J/m², against a bar of 0.45 and 0.54 for predicting no change"}}, "known_limit": "Against measurements of liquid metals on crystals with a gap, this method's works of separation did worse than predicting no change. They are those of ideal, clean faces, and can be many times the measured ones, above all on diamond, SiC and nitrides. Where our DFT code holds a lanthanide's 4f shell in the core, it uses pslibrary's PAW files with an added f projector. That projector was set by agreement with VASP, so a repeat in VASP isn't wholly independent.", "warnings": ["The 4f electrons of Lu are held in the core, as for a trivalent atom, by pslibrary's PAW files with an added f projector that was set by agreement with VASP.", "Nothing tests how far the two crystals would react in time, or whether this interface could be grown. Other faces, endings or oxygen contents can give very different values."], "caution": "Some of these results are doubtful; see the notes after them.", "substrate": {"formula": "Lu2Ti2O7", "space_group": "Fd-3m", "lattice_lengths_A": [9.937, 9.937, 9.937], "face": "(100)", "cells_in_the_ending": 1, "outer_planes_before_relaxing": "O₂, LuTi at 1.2 Å, O at 2.1 Å, O₃ at 2.5 Å (the cut goes through a plane of O₅, and leaves it partly filled, with O₂)", "on_the_relaxed_bare_face": "each element's outermost atom lies at a depth of 0.0 Å for O, 0.9 Å for Ti and 0.9 Å for Lu", "hse06_gap_eV": 4.27, "r2scan_rvv10_gap_without_spin_orbit_coupling_eV": 3.05, "spin_orbit_coupling_included": true, "bare_ionisation_energy_eV": 8.98, "bare_electron_affinity_eV": 4.71}, "film": {"formula": "WSi2", "space_group": "I4/mmm", "lattice_lengths_A": [3.204, 3.204, 7.795], "face": "(001)", "cells_in_the_ending": 1, "outer_planes_before_relaxing": "Si, W at 1.3 Å, Si at 2.6 Å", "on_the_relaxed_bare_face": "each element's outermost atom lies at a depth of 0.0 Å for Si and 1.3 Å for W", "note": "The lattice lengths are the unstrained crystal's, and the bare levels the strained film's.", "bare_work_function_eV": 4.64}, "fit": "5 cells of WSi₂(001) on 1 of Lu₂Ti₂O₇(100), with [2-10] along [011], in 49.4 Å² and 133 atoms; the film is strained by −1.9% and −1.9% in the plane and +0.8% along its normal", "values": {"electron_barrier_eV": 0.61, "hole_barrier_eV": 3.66, "work_of_separation_J_per_m2": 1.73, "shortest_distance_across_A": 1.64, "interface_dipole_eV": -0.68}, "standard_errors": {"electron_barrier_eV": 0.2, "hole_barrier_eV": 0.2, "interface_dipole_eV": 0.2}, "definitions": {"electron_barrier_eV": "The substrate's conduction edge less the Fermi level.", "hole_barrier_eV": "The Fermi level less the substrate's valence edge.", "work_of_separation_J_per_m2": "The energy to part the interface into two relaxed slabs, with the film still strained.", "shortest_distance_across_A": "The shortest distance between an atom of the substrate and one of the film.", "interface_dipole_eV": "How far joining raises the film's levels against the substrate's, from where a common vacuum level puts them.", "standard_errors": "Rough allowances for tied endings, a field in a slab, charge in r²SCAN's bands or a semimetal's gap on the k-mesh. They aren't statistical, and leave out the method's own error."}, "search": ["the learned potential PET-MAD, with D3's dispersion, relaxed 30 placings of 2 pairs of endings, and has a work of separation of 1.90 J/m² for this one", "Lu₂Ti₂O₇ ends, before relaxing and in one cell of its face, in O₂, LuTi at 1.2 Å, O at 2.1 Å, O₃ at 2.5 Å (the cut goes through a plane of O₅, and leaves it partly filled, with O₂)", "WSi₂ ends, before relaxing and in one cell of its face, in Si, W at 1.3 Å, Si at 2.6 Å"], "other_endings": ["in the same DFT with Lu₂Ti₂O₇ ending in O, LuTi at 1.2 Å, O at 2.1 Å, O₄ at 2.5 Å (the cut goes through a plane of O₅, and leaves it partly filled, with O), which ranks 0.30 J/m² behind: electron barrier 1.74 eV, hole barrier 2.53 eV, dipole +0.00 eV and work of separation 1.33 J/m², with a bare ionisation energy of 7.16 eV for Lu₂Ti₂O₇ and Si–O nearest across (its joined cell's furthest atom, of O, moved 1.13 Å)"], "bonding": "shortest distance across 1.64 Å (Si–O, the film's atom first); contacts within 1.17 times their covalent radii and 0.7 Å of both atoms' shortest: Si–O 4.1 per nm² at 1.64–1.66 Å, Si–Lu 2.0 per nm² at 3.09 Å", "structure": {"cell_A": [[7.027, 0.0, 0.0], [0.0, 7.027, 0.0], [0.0, 0.0, 48.0]], "symbols": "O O Lu Ti O O O O O Lu Lu Ti Ti O O O O O O O Lu Lu Ti Ti O O O O O O O Lu Lu Ti Ti O O O O O O O Lu Lu Ti Ti O O O O O O O Lu Lu Ti Ti O O O O O O O Lu Lu Ti Ti O O O O O O O Lu Lu Ti Ti O O O O O Lu Ti O O Si W Si Si W Si Si W Si Si W Si Si W Si Si W Si Si W Si Si W Si Si W Si Si W Si Si W Si Si W Si Si W Si Si W Si Si W Si", "substrate_atoms": 88, "positions_from_the_learned_potential_A": [[4.75, 1.93, 6.99], [4.76, 5.1, 6.99], [5.2, 0.0, 7.93], [4.7, 3.51, 7.88], [3.22, 3.51, 9.08], [3.66, 0.0, 9.29], [5.64, 4.78, 9.27], [5.64, 2.24, 9.27], [6.99, 7.02, 9.62], [3.58, 1.78, 10.41], [3.58, 5.25, 10.41], [6.82, 5.31, 10.5], [6.82, 1.71, 10.5], [0.05, 3.51, 11.3], [3.55, 3.51, 11.76], [1.54, 5.57, 11.47], [5.52, 1.45, 11.72], [1.54, 1.46, 11.47], [5.52, 5.58, 11.72], [3.53, 7.03, 12.26], [1.74, 3.51, 12.87], [5.25, 3.51, 12.97], [5.28, 7.03, 13.05], [1.79, 7.02, 12.82], [0.0, 0.0, 13.76], [0.0, 3.51, 14.17], [2.05, 1.47, 14.17], [4.98, 5.56, 14.17], [2.05, 5.56, 14.17], [4.98, 1.47, 14.17], [3.51, 3.51, 14.58], [0.0, 5.27, 15.41], [0.0, 1.76, 15.41], [3.51, 1.76, 15.41], [3.51, 5.27, 15.41], [3.51, 7.03, 16.25], [0.0, 0.0, 16.66], [4.98, 2.05, 16.66], [2.05, 4.98, 16.66], [4.98, 4.98, 16.66], [2.05, 2.05, 16.66], [7.03, 3.51, 17.07], [5.27, 0.0, 17.9], [1.76, 7.03, 17.9], [1.76, 3.51, 17.9], [5.27, 3.51, 17.9], [3.51, 3.51, 18.73], [3.51, 7.03, 19.14], [5.56, 4.98, 19.14], [1.47, 2.05, 19.14], [5.56, 2.05, 19.14], [1.47, 4.98, 19.14], [0.0, 7.03, 19.55], [3.51, 1.76, 20.38], [3.51, 5.27, 20.38], [0.0, 5.27, 20.38], [0.0, 1.76, 20.38], [7.03, 3.51, 21.22], [3.51, 3.51, 21.62], [1.47, 5.56, 21.62], [5.56, 1.47, 21.62], [1.47, 1.47, 21.62], [5.56, 5.56, 21.62], [3.51, 7.03, 22.03], [1.64, 3.52, 22.68], [5.35, 3.5, 22.78], [5.27, 0.01, 22.91], [1.78, 0.01, 22.77], [0.06, 0.0, 23.65], [0.02, 3.54, 24.01], [2.14, 1.63, 24.03], [4.98, 5.58, 24.28], [2.12, 5.42, 24.11], [4.99, 1.49, 24.23], [3.9, 3.53, 25.44], [0.05, 5.34, 25.3], [0.07, 1.73, 25.28], [3.38, 1.75, 25.37], [3.41, 5.31, 25.4], [3.51, 0.04, 26.25], [0.09, 0.02, 26.55], [2.01, 4.98, 26.76], [1.94, 2.09, 26.57], [6.73, 3.5, 26.65], [1.81, 0.11, 27.79], [1.13, 3.58, 27.71], [1.5, 2.1, 28.95], [0.56, 4.89, 28.94], [4.48, 3.55, 41.01], [5.18, 5.66, 39.68], [4.48, 3.55, 38.43], [5.18, 5.66, 37.11], [4.48, 3.55, 35.81], [5.18, 5.66, 34.49], [4.48, 3.56, 33.18], [5.19, 5.66, 31.9], [4.47, 3.56, 30.61], [5.89, 0.74, 41.01], [6.59, 2.85, 39.68], [5.89, 0.74, 38.43], [6.59, 2.85, 37.11], [5.88, 0.74, 35.81], [6.59, 2.85, 34.5], [5.88, 0.73, 33.17], [6.57, 2.85, 31.94], [5.91, 0.73, 30.59], [1.67, 2.15, 41.01], [2.37, 4.26, 39.68], [1.67, 2.15, 38.43], [2.37, 4.25, 37.11], [1.67, 2.15, 35.81], [2.37, 4.26, 34.5], [1.67, 2.15, 33.2], [2.39, 4.26, 31.94], [1.63, 2.16, 30.61], [3.08, 6.36, 41.01], [3.78, 1.45, 39.68], [3.08, 6.36, 38.43], [3.78, 1.44, 37.11], [3.07, 6.36, 35.81], [3.78, 1.44, 34.49], [3.08, 6.37, 33.15], [3.78, 1.44, 31.91], [3.07, 6.39, 30.44], [0.27, 4.96, 41.01], [0.97, 0.04, 39.68], [0.27, 4.96, 38.43], [0.97, 0.04, 37.11], [0.26, 4.96, 35.81], [0.97, 0.04, 34.49], [0.26, 4.95, 33.19], [0.97, 0.04, 31.92], [0.31, 4.94, 30.58]], "relaxed_positions_A": [[4.75, 1.93, 6.99], [4.76, 5.1, 6.99], [5.2, 0.0, 7.93], [4.7, 3.51, 7.88], [3.22, 3.51, 9.08], [3.66, 0.0, 9.29], [5.64, 4.78, 9.27], [5.64, 2.24, 9.27], [6.99, 7.02, 9.62], [3.58, 1.78, 10.41], [3.58, 5.25, 10.41], [6.82, 5.31, 10.5], [6.82, 1.71, 10.5], [0.05, 3.51, 11.3], [3.55, 3.51, 11.76], [1.54, 5.57, 11.47], [5.52, 1.45, 11.72], [1.54, 1.46, 11.47], [5.52, 5.58, 11.72], [3.53, 7.03, 12.26], [1.74, 3.51, 12.87], [5.25, 3.51, 12.97], [5.28, 7.03, 13.05], [1.79, 7.02, 12.82], [0.0, 0.0, 13.76], [0.0, 3.51, 14.17], [2.05, 1.47, 14.17], [4.98, 5.56, 14.17], [2.05, 5.56, 14.17], [4.98, 1.47, 14.17], [3.51, 3.51, 14.58], [0.0, 5.27, 15.41], [0.0, 1.76, 15.41], [3.51, 1.76, 15.41], [3.51, 5.27, 15.41], [3.51, 7.03, 16.25], [0.0, 0.0, 16.66], [4.98, 2.05, 16.66], [2.05, 4.98, 16.66], [4.98, 4.98, 16.66], [2.05, 2.05, 16.66], [7.03, 3.51, 17.07], [5.27, 0.0, 17.9], [1.76, 7.03, 17.9], [1.76, 3.51, 17.9], [5.27, 3.51, 17.9], [3.51, 3.51, 18.73], [3.51, 7.03, 19.14], [5.56, 4.98, 19.14], [1.47, 2.05, 19.14], [5.56, 2.05, 19.14], [1.47, 4.98, 19.14], [0.0, 7.03, 19.55], [3.51, 1.76, 20.38], [3.51, 5.27, 20.38], [0.0, 5.27, 20.38], [0.0, 1.76, 20.38], [7.03, 3.51, 21.22], [3.51, 3.51, 21.62], [1.47, 5.56, 21.62], [5.56, 1.47, 21.62], [1.47, 1.47, 21.62], [5.56, 5.56, 21.62], [3.51, 7.03, 22.03], [1.63, 3.52, 22.66], [5.35, 3.5, 22.78], [5.19, 0.0, 23.0], [1.83, 0.0, 22.89], [0.06, 0.0, 23.68], [0.02, 3.53, 23.97], [2.07, 1.71, 24.02], [5.06, 5.52, 24.28], [2.05, 5.34, 24.1], [5.06, 1.55, 24.23], [3.84, 3.54, 25.27], [0.07, 5.32, 25.25], [0.1, 1.73, 25.22], [3.39, 1.73, 25.29], [3.41, 5.35, 25.33], [3.51, 0.04, 26.25], [0.15, 0.02, 26.47], [2.01, 4.99, 26.74], [1.95, 2.07, 26.55], [6.75, 3.49, 26.59], [1.83, 0.12, 27.68], [1.15, 3.57, 27.64], [1.45, 2.06, 28.93], [0.52, 4.82, 28.92], [4.42, 3.53, 40.96], [5.12, 5.63, 39.63], [4.41, 3.52, 38.38], [5.12, 5.63, 37.07], [4.41, 3.53, 35.76], [5.11, 5.64, 34.45], [4.43, 3.53, 33.11], [5.13, 5.65, 31.85], [4.44, 3.55, 30.51], [5.82, 0.71, 40.96], [6.52, 2.82, 39.63], [5.82, 0.71, 38.38], [6.52, 2.82, 37.07], [5.82, 0.72, 35.76], [6.52, 2.82, 34.46], [5.81, 0.73, 33.12], [6.52, 2.85, 31.83], [5.75, 0.77, 30.55], [1.61, 2.12, 40.96], [2.31, 4.23, 39.63], [1.6, 2.12, 38.38], [2.3, 4.23, 37.07], [1.6, 2.12, 35.76], [2.31, 4.23, 34.46], [1.59, 2.12, 33.16], [2.34, 4.2, 31.86], [1.55, 2.07, 30.58], [3.01, 6.34, 40.96], [3.71, 1.42, 39.63], [3.01, 6.33, 38.38], [3.71, 1.42, 37.07], [3.01, 6.34, 35.76], [3.71, 1.41, 34.46], [3.0, 6.33, 33.1], [3.69, 1.42, 31.86], [3.02, 6.32, 30.41], [0.2, 4.93, 40.96], [0.9, 0.01, 39.63], [0.2, 4.93, 38.38], [0.9, 0.01, 37.07], [0.2, 4.93, 35.76], [0.9, 0.01, 34.46], [0.21, 4.92, 33.15], [0.88, -0.0, 31.87], [0.3, 4.92, 30.54]], "largest_force_eV_per_A": 0.043}, "notes_on_the_results": {"warnings": ["Lu₂Ti₂O₇'s bare levels, and so the dipole, are those of its partly filled plane, and may be far from a real surface's. So may the line-up, where the crystals hardly bond.", "The Fermi level has reached r²SCAN's own conduction band, whose carriers hold it back, so the barriers are less sure. The edges are read just behind the relaxed atoms."]}, "run_times": ["structure search with the learned potential PET-MAD and D3 (133 atoms): 413 s on 16 vCPUs (AMD EPYC).", "r²SCAN+rVV10 potentials and edges of a bulk crystal in our DFT code (22 atoms): 30 s on 16 vCPUs (AMD EPYC).", "HSE06 band edges of a bulk crystal in our DFT code (22 atoms): 35 s on 60 vCPUs (AMD EPYC).", "r²SCAN+rVV10 relaxation of a slab in our DFT code, 4 runs (88 to 133 atoms): 148 to 3,897 s each on 16 vCPUs (AMD EPYC).", "r²SCAN+rVV10 single point of a slab in our DFT code, 4 runs (88 to 133 atoms): 296 to 5,347 s each on 16 vCPUs (AMD EPYC, Intel Xeon).", "r²SCAN+rVV10 relaxation of a slab in our DFT code (45 atoms): 42 s on 16 vCPUs (AMD EPYC).", "r²SCAN+rVV10 single point of a slab in our DFT code (45 atoms): 43 s on 16 vCPUs (AMD EPYC)."]}